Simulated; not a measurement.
{"reaction": "NbI5 + TiCl4 → NbClI4 + TiCl3I", "what": "Exchange of ligands in the gas: I on Nb changes places with Cl on the Ti of TiCl4.", "about": "One reaction of two uncharged molecules in the gas. The first is a precursor for atomic layer or chemical vapour deposition, a fragment of one or the product of its earlier exchanges, and the other a co-reactant, etchant, by-product or radical that it may meet. Such reactions run where doses overlap, and are only analogues of those on a surface. The reaction was listed by rule, so the same pair may react faster in another way, and its molecules may never have been made. Each is taken as a monomer, though some, such as BH3 and many of Al's, dimerise. Formulas show which atoms are joined, and no multiple bonds.", "method": {"program": "PySCF 2.15.1, in Gaussian basis sets with density fitting. Elements beyond Kr have scalar-relativistic core potentials, and lighter ones no relativity.", "search": "The learned potential OrbMol-v2 searched each molecule's shapes, conformers and spins. It sought the path from random guesses with the bonds half made, and by drawing the free molecules together, and followed each saddle down on both sides. Isomers of one complex are taken to interconvert freely.", "structures": "The lowest few forms of each molecule and the lowest path's saddles were relaxed in ωB97X-D3(BJ), in def2-TZVP with def2-SVP on C and H. So were that path's intermediates, and the reactants' complex and the deepest one where the potential binds them by over 34 kJ/mol, in one whole spin. That functional also gave the harmonic vibrations (by finite differences), the dipoles, the Mayer bond orders and the Hirshfeld charges, whose free atoms are spherical, spin-restricted Hartree–Fock ones.", "energies": "Single points on those structures in def2-TZVPD, with no counterpoise correction. ωB97M-V is the main method, and each molecule has the spin that is lowest in it. Open shells are unrestricted, and so is a singlet saddle, pair's complex or molecule with a partly filled d shell, where ωB97X-D3(BJ) finds that lower. Those states were tested for stability only in that functional, from which the others start. The d⁰ molecules of Cr, Ru and Os were tested too, unless a doubt says otherwise, but are taken as open shells only where all four functionals prefer that by 8 kJ/mol or more, since exact exchange favours it. Other singlet molecules are restricted and untested. r²SCAN has no exact exchange, and usually puts barriers too low. Spin–orbit coupling is left out, but for the levels of free O, OH and halogen atoms, which are from separate first-order PBE0 runs in our DFT code.", "CCSD(T)": "On restricted Hartree–Fock orbitals with a frozen core, in def2-TZVPP, plus MP2's change on going to def2-QZVPP. It isn't extrapolated to a complete basis. Transition metals' outer s and p shells, and the d shells of Ga to Br and In to I, are correlated in these valence bases with no counterpoise correction, which overbinds their saddles and complexes (by up to 26 kJ/mol, or 39%, in a few tests in MP2).", "thermal_terms": "Ideal gases at 1 bar, of rigid rotors with unscaled harmonic vibrations, each in one conformer. The entropy of modes under about 100 cm⁻¹ is damped by Grimme's formula. All the methods share these terms.", "rates": "Transition-state theory from the free reactants over each saddle, with Eckart's tunnelling. That is in series with their meeting, as hard spheres 5 Å across, and with the products' parting, by detailed balance with such a meeting (or for a single product, with its falling apart at kT/h). They're forward rates, in the limit of high pressure, with any complex in a steady state. An error of 10 kJ/mol changes one eightfold at 300 °C. The shared entropies' error can be tenfold too, and isn't in the spread."}, "known_errors": ["Against measurements on small molecules, ωB97M-V missed three of our five marks. Its reaction enthalpies are off by 7 kJ/mol on average (8%) in 27 cases with no transition metal, which passed, and by 20 (24%) in 14 with one, which missed. Its 16 rates of abstraction are off threefold on average, which passed. Its 12 other rates are off twentyfold, and their changes between like cases by 106%, which missed. The worst are its only two of transition metals: Ti(NMe2)4 with NH3 is ten million times too slow, for no known reason, and Fe(CO)4 with H2, which changes spin, 20,000 times too fast. Its 20 activation energies are off by 7 kJ/mol (42%), which missed. In that order CCSD(T), which lacks that Ti case, is off by 6%, 16%, elevenfold, eightfold and 21%. Four more cases have no calculated rate. Nearly all the rates are of silanes and germanes, and none is of Mo, W, Ru, Rh or Ir, nor of an exchange between centres, a silylation, an addition to an oxo or a transfer of O.", "In 47 random cases with a rate, most of them small, a separate search from other random starts gave one over ten times higher in 1 (2%), by 300,000 times, and over ten times lower in 2.", "DFT refines only the potential's lowest saddle for a stage, unless that fails. "], "molecules": {"NbI5": {"spin": "singlet", "reacting_bonds": ["Nb–I 2.60 Å, order 1.27"], "charges_e": ["Nb +0.46"], "dipole_D": 0.14, "symmetry_number": 6}, "TiCl4": {"spin": "singlet", "reacting_bonds": ["Ti–Cl 2.16 Å, order 1.20"], "dipole_D": 0.0, "symmetry_number": 12}, "NbClI4": {"spin": "singlet", "reacting_bonds": ["Nb–Cl 2.30 Å, order 1.17"], "charges_e": ["Nb +0.51"], "dipole_D": 0.42, "symmetry_number": 3}, "TiCl3I": {"spin": "singlet", "reacting_bonds": ["Ti–I 2.50 Å, order 1.30"], "dipole_D": 0.55, "symmetry_number": 3}}, "reaction_enthalpy_at_298_K_kJ_mol": {"ωB97M-V": 0.5, "PW6B95-D3(BJ)": 4.4, "PBE0-D3(BJ)": 3.1, "r²SCAN-D4": -2.5, "CCSD(T)": 3.1, "range": "6.9 kJ/mol, of values near zero", "signs": "differ"}, "of_which_zero_point_kJ_mol": 0.1, "reaction_entropy_at_298_K_J_mol_K": 18.0, "ωB97M-V_reaction_free_energy_at_1_bar_kJ_mol": {"100 °C": -6.3, "200 °C": -8.2, "300 °C": -10.2, "400 °C": -12.2}, "paths": [{"whole_spin": "singlet", "tries": 192, "path": "The lowest found. A lower one may exist.", "stages": [{"saddle_between": "the reactants' complex and an intermediate with both the old and the new bonds, by descents in DFT", "imaginary_mode_cm-1": "22i", "enthalpy_over_the_free_reactants_at_298_K_kJ_mol": {"ωB97M-V": -16.6, "PW6B95-D3(BJ)": -29.0, "PBE0-D3(BJ)": -18.8, "r²SCAN-D4": -5.9, "range": "23.1 kJ/mol, 131% of their mean size", "signs": "agree"}, "of_which_zero_point_kJ_mol": 1.3, "entropy_at_298_K_J_mol_K": -170.6, "parting": ["Nb–I 2.66 Å, order 1.18", "Ti–Cl 2.18 Å, order 1.04"], "forming": ["Nb–Cl 3.22 Å, order 0.18", "Ti–I 3.73 Å, order 0.07"], "charge_on_the_first_reactants_atoms_e": -0.01, "structure_Å": "Nb 0.00 0.00 0.00; I 0.23 0.40 -2.59; I -1.23 -0.18 2.35; I -0.13 2.62 0.31; I 2.39 -0.54 0.65; I -1.02 -2.37 -0.54; Ti -4.49 0.44 0.65; Cl -6.38 0.79 -0.31; Cl -4.54 -1.59 1.37; Cl -4.32 1.92 2.20; Cl -3.00 0.71 -0.92"}, {"saddle_between": "an intermediate with both the old and the new bonds and the products' complex, by descents in DFT", "imaginary_mode_cm-1": "30i", "enthalpy_over_the_free_reactants_at_298_K_kJ_mol": {"ωB97M-V": -6.5, "PW6B95-D3(BJ)": -22.5, "PBE0-D3(BJ)": -11.9, "r²SCAN-D4": 11.0, "range": "33.5 kJ/mol, 258% of their mean size", "signs": "differ"}, "of_which_zero_point_kJ_mol": 2.2, "entropy_at_298_K_J_mol_K": -187.6, "parting": ["Nb–I 2.87 Å, order 0.69", "Ti–Cl 3.59 Å, order 0.03"], "forming": ["Nb–Cl 2.31 Å, order 1.15", "Ti–I 2.71 Å, order 0.78"], "other_bonds_between_the_two": ["I–Ti 2.79 Å, order 0.67"], "charge_on_the_first_reactants_atoms_e": 0.23, "structure_Å": "Nb 0.00 0.00 0.00; I 1.05 -0.65 -2.55; I -0.43 1.16 2.28; I 2.04 1.97 -0.46; I 1.97 -1.48 0.94; I -1.69 -1.94 -0.18; Ti 1.67 2.00 -3.14; Cl -0.03 2.05 -4.50; Cl 3.42 1.37 -4.23; Cl -1.29 1.51 -1.18; Cl 2.03 4.15 -2.97"}], "lowest_complexes_found": [{"what": "an intermediate with both the old and the new bonds", "enthalpy_over_the_free_reactants_at_298_K_kJ_mol": {"ωB97M-V": -20.6, "PW6B95-D3(BJ)": -44.0, "PBE0-D3(BJ)": -25.5, "r²SCAN-D4": 0.3, "range": "44.3 kJ/mol, 196% of their mean size", "signs": "too near zero to tell"}, "entropy_at_298_K_J_mol_K": -181.4, "parting": ["Nb–I 2.80 Å, order 0.82", "Ti–Cl 2.54 Å, order 0.48"], "forming": ["Nb–Cl 2.47 Å, order 0.75", "Ti–I 2.83 Å, order 0.58"], "other_bonds_between_the_two": ["I–Ti 2.83 Å, order 0.58"], "charge_on_the_first_reactants_atoms_e": 0.28}]}], "rates": {"°C": [100, 200, 300, 400], "log10_rate_constant_cm3_per_molecule_and_s": {"ωB97M-V": [-15.4, -15.5, -15.5, -15.5], "PW6B95-D3(BJ)": [-13.2, -13.7, -14.1, -14.3], "PBE0-D3(BJ)": [-14.6, -14.9, -15.0, -15.1], "r²SCAN-D4": [-17.8, -17.4, -17.1, -16.9], "range": [4.6, 3.7, 3.0, 2.6]}, "ωB97M-V_log10_chance_per_collision": [-5.7, -5.8, -5.9, -5.9], "ωB97M-V_limited_at_300_°C_by": "a saddle", "ωB97M-V_tunnelling_factor_at_the_highest_saddle": [1.0, 1.0, 1.0, 1.0]}, "doubts": ["Some of these results are doubtful; see the notes after them."], "notes_on_the_results": {"doubts": ["Its highest saddle lies below the free reactants in electronic energy, where transition-state theory overstates the rate. No barrier was sought on the way into the complex before it."]}, "run_times": ["search over shapes, conformers and spins, with the learned potential OrbMol-v2, 4 runs (5 to 6 atoms): 17 to 25 s each on 4 vCPUs (AMD EPYC, Intel Xeon).", "ωB97X-D3(BJ) relaxations and vibrations, and single points in four functionals, in PySCF, 4 runs (5 to 6 atoms): 186 to 2,190 s each on 8 vCPUs (AMD EPYC, Intel Xeon).", "search for a reaction's path, with the learned potential OrbMol-v2, 2 runs (11 atoms): 142 to 335 s each on 16 vCPUs (AMD EPYC, Intel Xeon).", "ωB97X-D3(BJ) saddle search and vibrations, and single points in four functionals, in PySCF, 2 runs (11 atoms): 19,111 to 31,524 s each on 32 vCPUs (Intel Xeon).", "ωB97X-D3(BJ) relaxation of a complex, its vibrations, and single points in four functionals, in PySCF (11 atoms): 6,127 s on 32 vCPUs (AMD EPYC).", "CCSD(T) in a triple-zeta basis, and MP2 in that and a quadruple-zeta one, in PySCF (6 atoms): 2,899 s on 32 vCPUs (AMD EPYC).", "CCSD(T) in a triple-zeta basis, and MP2 in that and a quadruple-zeta one, in PySCF, 2 runs (5 atoms): 423 to 821 s each on 8 vCPUs (AMD EPYC).", "CCSD(T) in a triple-zeta basis, and MP2 in that and a quadruple-zeta one, in PySCF (6 atoms): 3,203 s on 16 vCPUs (AMD EPYC)."]}